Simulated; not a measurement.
{"series": "Adsorption of the disubstituted silanes, SiH2X2, on amorphous SiO₂ with 4.1 Si–CH₃ per nm²", "what_changes": "the group X", "about": "These values are gathered from the members' own records, and the series may have further members that aren't given here. A pair of members is compared in the methods that have both. The methods disagree on it if two put it in opposite orders, each by more than any stated margin, and it's otherwise too close to tell if one is within that margin. Signs are counted likewise. A percentage is null where the mean size is within the margin. Agreement between methods doesn't show that they're right.", "quantities": [{"quantity": "adsorption energy, in eV", "methods_and_checks": ["Plane-wave PAW DFT, with one adsorbate in a periodic slab's cell. A learned potential proposed the poses, r²SCAN+rVV10 relaxed the best, and the other functionals took its lowest structure, which they relaxed again on metals and left as it was elsewhere, so another form may be lower in them. Each value is for the lowest structure found in which the adsorbate stays whole, counted from the clean slab and the free adsorbate, and is negative for binding. A member that reacted in every start, or in effect in its lowest structure, is missing. Reactions weren't searched for and no barrier was calculated, so a member with no remark on a lower product may be only metastable too. Members can also differ in their cell, as each one's coverage shows, and unlike surfaces in their slab's thickness and in how fully they're ended."], "members": [{"member": "SiH2I2", "note": "0.7 per nm²; no bond to the surface, reaching below the outermost atoms; its class is unchecked against measurements", "r²SCAN+rVV10": -0.52, "rev-vdW-DF2": -0.49, "RPBE-D3": -0.54, "HSE06-D3": -0.75, "ωB97M-V": -0.61}, {"member": "SiH2(NEt2)2", "note": "0.7 per nm²; no bond to the surface, reaching below the outermost atoms; its class is unchecked against measurements", "r²SCAN+rVV10": -0.72, "rev-vdW-DF2": -0.65, "RPBE-D3": -0.74, "HSE06-D3": -0.85, "ωB97M-V": -0.84}, {"member": "SiH2(NHtBu)2", "note": "0.7 per nm²; hydrogen-bonded; its class is unchecked against measurements", "r²SCAN+rVV10": -0.65, "rev-vdW-DF2": -0.63, "RPBE-D3": -0.72, "HSE06-D3": -0.79, "ωB97M-V": -0.74}], "agreement": {"margin": 0.05, "all methods": {"on_each_member's_sign": {"agree": 3, "disagree": 0}, "on_each_pair's_order": {"agree": 1, "disagree": 0, "too_close_to_tell": 2}}, "rev-vdW-DF2 against r²SCAN+rVV10": {"on_each_member's_sign": {"agree": 3, "disagree": 0}, "on_each_pair's_order": {"agree": 2, "disagree": 0, "too_close_to_tell": 1}, "mean_difference": 0.04, "mean_absolute_difference_as_percent_of_the_mean_size": 6.3, "mean_absolute_difference_in_changes_between_members_as_percent_of_their_mean_size": 25.0}, "RPBE-D3 against r²SCAN+rVV10": {"on_each_member's_sign": {"agree": 3, "disagree": 0}, "on_each_pair's_order": {"agree": 2, "disagree": 0, "too_close_to_tell": 1}, "mean_difference": -0.0367, "mean_absolute_difference_as_percent_of_the_mean_size": 5.8, "mean_absolute_difference_in_changes_between_members_as_percent_of_their_mean_size": 25.0}, "HSE06-D3 against r²SCAN+rVV10": {"on_each_member's_sign": {"agree": 3, "disagree": 0}, "on_each_pair's_order": {"agree": 2, "disagree": 0, "too_close_to_tell": 1}, "mean_difference": -0.167, "mean_absolute_difference_as_percent_of_the_mean_size": 26.5, "mean_absolute_difference_in_changes_between_members_as_percent_of_their_mean_size": 50.0}, "ωB97M-V against r²SCAN+rVV10": {"on_each_member's_sign": {"agree": 3, "disagree": 0}, "on_each_pair's_order": {"agree": 3, "disagree": 0}, "mean_difference": -0.1, "mean_absolute_difference_as_percent_of_the_mean_size": 15.9, "mean_absolute_difference_in_changes_between_members_as_percent_of_their_mean_size": 15.0}}}]}